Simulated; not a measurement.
{"material": "Fm-3m NdTe(100) on P2₁/c La₂SiO₅(010)", "family": "metals on semiconductors and insulators", "design": {"substrate": "La2SiO5", "film": "NdTe", "fit": 1}, "method": "One abrupt interface between two stoichiometric slabs in vacuum, at 0 K, with the film strained to the substrate. Indices are on the axes of each space group's standard setting. Each crystal was relaxed beforehand in r²SCAN+rVV10 in VASP. The learned potential PET-MAD ranked its faces and endings, and with D3 chose the arrangement, and but for magnetic metals and some other magnets set the film's thinning and inner displacements and each slab's far face, which DFT holds as they are. r²SCAN+rVV10 in our DFT code (PAW, 480 eV, dipole correction) relaxed up to 6 Å on each side of the interface, and the same atoms of each slab alone, for up to three pairs of endings. The values are those of the pair with the highest work of separation less the cost of its two cuts, which is the potential's less what the bare slabs gain in DFT. Band edges are those of the unstrained bulk crystals in HSE06, plus any spin–orbit shift from r²SCAN in VASP, lined up by the atoms' potentials in each slab's middle, and followed to the interface along any field there.", "check_against_measurements": {"summary": "The barriers were compared with published measurements on 249 pairs, whatever face was measured and with a pair's two barriers related by its measured gap, and were 0.45 eV off for electrons and 0.53 for holes (root mean square), with the largest misses on wide gaps. Their differences between two substrates under one metal beat predicting none, though for electrons only narrowly without the gaps of over 5 eV, but those between two metals on one substrate didn't: they were 0.44 eV off against 0.38, though 70% of those measured at 0.2 eV or more had the right sign. The works were compared with those of 62 pairs, mostly from liquid drops on ceramics or glass and then raised by 28% (the median by which the solid metals' calculated surface energies exceed their liquids' measured surface tensions), and were 0.76 J/m² too high on average, most of all on nitrides, SiC and diamond, and their differences were worse than predicting none (1.04 against 0.54 J/m²). The dipole is unchecked. Where two metals' barriers were calculated to differ by 0.65 eV or more, the measured difference was typically a third of that, so a ranking of metals is the calculation's, and may not hold in real contacts. The 25 electron barriers that were calculated at 0.6 eV or less, with 1.5 eV or more for holes, were 0.5 eV too low on average. About a fifth of the library was added after this comparison: most of its magnets, ordered alloys and semimetals, every crystal of over 24 atoms, and those with Pr, Nd or a noble gas. Eleven electron barriers with those metals, seven of them Cr's, were then 0.77 eV off, or 0.43 without Cr on BN, which was 2.2 eV too low. Three more were stopped unfinished.", "properties": {"electron barrier": {"bar": "missed, with an error in a change of substrate of 0.63 eV, against a bar of 0.40 and 1.31 for predicting no change", "least_change_taken_as_resolved": "0.65 eV"}, "hole barrier": {"bar": "missed, with an error in a change of substrate of 0.80 eV, against a bar of 0.40 and 1.71 for predicting no change", "least_change_taken_as_resolved": "0.8 eV"}}, "failed": {"a barrier's change between two metals on one substrate": "an error of 0.44 eV, against a bar of 0.40 and 0.38 for predicting no change", "work of separation": "an error in a change of 1.04 J/m², against a bar of 0.45 and 0.54 for predicting no change"}}, "known_limit": "Against measurements of liquid metals on crystals with a gap, this method's works of separation did worse than predicting no change. They are those of ideal, clean faces, and can be many times the measured ones, above all on diamond, SiC and nitrides.", "warnings": ["The 4f electrons of Nd are held in the core, as for a trivalent atom, by pslibrary's PAW files with an added f projector that was set by agreement with VASP.", "Only those faces of La₂SiO₅ that have small cells were tried, so it may have one of lower energy.", "Nothing tests how far the two crystals would react in time, or whether this interface could be grown. Other faces, endings or oxygen contents can give very different values."], "caution": "Some of these results are doubtful; see the notes after them.", "substrate": {"formula": "La2SiO5", "space_group": "P2_1/c", "lattice_lengths_A": [9.279, 7.502, 7.012], "face": "(010)", "cells_in_the_ending": 1, "outer_planes_before_relaxing": "O, La₂O₂ at 0.8 Å, SiO at 1.3 Å, O at 1.6 Å", "on_the_relaxed_bare_face": "each element's outermost atom lies at a depth of 0.0 Å for O, 0.9 Å for La and 1.2 Å for Si", "hse06_gap_eV": 6.24, "r2scan_rvv10_gap_without_spin_orbit_coupling_eV": 5.07, "spin_orbit_coupling_included": true, "bare_ionisation_energy_eV": 6.88, "bare_electron_affinity_eV": 0.64}, "film": {"formula": "NdTe", "space_group": "Fm-3m", "lattice_lengths_A": [6.339, 6.339, 6.339], "face": "(100)", "cells_in_the_ending": 1, "outer_planes_before_relaxing": "NdTe, NdTe at 3.2 Å", "on_the_relaxed_bare_face": "each element's outermost atom lies at a depth of 0.0 Å for Te and 0.5 Å for Nd", "note": "The lattice lengths are the unstrained crystal's, and the bare levels the strained film's.", "bare_work_function_eV": 3.0}, "fit": "6 cells of NdTe(100) on 2 of La₂SiO₅(010), with [01-1] along [100], in 123.3 Å² and 208 atoms; the film is strained by +3.6% and −1.2% in the plane and −0.1% along its normal", "values": {"electron_barrier_eV": 1.44, "hole_barrier_eV": 4.8, "work_of_separation_J_per_m2": 0.68, "shortest_distance_across_A": 2.32, "interface_dipole_eV": 0.93}, "standard_errors": {}, "definitions": {"electron_barrier_eV": "The substrate's conduction edge less the Fermi level.", "hole_barrier_eV": "The Fermi level less the substrate's valence edge.", "work_of_separation_J_per_m2": "The energy to part the interface into two relaxed slabs, with the film still strained.", "shortest_distance_across_A": "The shortest distance between an atom of the substrate and one of the film.", "interface_dipole_eV": "How far joining raises the film's levels against the substrate's, from where a common vacuum level puts them."}, "search": ["the learned potential PET-MAD, with D3's dispersion, relaxed 32 placings, and has a work of separation of 0.77 J/m² for this one", "La₂SiO₅ ends, before relaxing and in one cell of its face, in O, La₂O₂ at 0.8 Å, SiO at 1.3 Å, O at 1.6 Å", "NdTe ends, before relaxing and in one cell of its face, in NdTe, NdTe at 3.2 Å", "the potential has no spin, and was given La in place of Nd"], "other_endings": [], "bonding": "shortest distance across 2.32 Å (Nd–O, the film's atom first); contacts within 1.17 times their covalent radii and 0.7 Å of both atoms' shortest: Nd–O 4.9 per nm² at 2.32–2.56 Å, Nd–Si 0.8 per nm² at 3.15 Å, Te–La 4.1 per nm² at 3.21–3.86 Å, Nd–La 1.6 per nm² at 3.61–3.68 Å", "structure": {"cell_A": [[-2.962, 8.794, 0.0], [-14.023, 0.0, 0.0], [0.0, 0.0, 44.8]], "symbols": "O La O O La Si O O O O Si La O O La O O La O O La Si O O O O Si La O O La O O La O O La Si O O O O Si La O O La O O La O O La Si O O O O Si La O O La O O La O O La Si O O O O Si La O O La O O La O O La Si O O O O Si La O O La O O La O O La Si O O O O Si La O O La O O La O O La Si O O O O Si La O O La O O La O O La Si O O O O Si La O O La O O La O O La Si O O O O Si La O O La O Nd Te Nd Te Nd Te Nd Te Nd Te Nd Te Nd Te Nd Te Nd Te Nd Te Nd Te Nd Te Nd Te Nd Te Nd Te Nd Te Nd Te Nd Te Nd Te Nd Te Nd Te Nd Te Nd Te Nd Te", "substrate_atoms": 160, "positions_from_the_learned_potential_A": [[-7.29, 3.74, 7.03], [-6.09, 5.48, 8.08], [-14.21, 1.08, 7.82], [-5.99, 7.81, 7.82], [-8.11, 8.63, 7.87], [-7.39, 2.65, 8.18], [-8.26, 6.3, 8.26], [-3.75, 5.42, 8.61], [-6.21, 3.13, 9.24], [-1.72, 2.62, 9.18], [-2.46, 6.11, 9.33], [-1.85, 0.14, 9.51], [-4.22, 0.94, 9.63], [-9.67, 7.7, 9.74], [-3.92, 3.39, 10.02], [-2.1, 5.21, 10.63], [-5.68, 5.25, 10.67], [-7.49, 3.4, 11.39], [-6.06, 7.77, 11.52], [-0.67, 1.0, 11.55], [-5.44, 0.08, 11.57], [-5.89, 6.2, 11.95], [-5.29, 2.57, 12.0], [-2.82, 3.19, 12.26], [-7.14, 5.59, 12.8], [-4.66, 6.22, 13.05], [-4.1, 2.63, 13.11], [-4.57, 8.69, 13.46], [-9.31, 7.8, 13.47], [-3.9, 1.05, 13.52], [-2.47, 5.37, 13.68], [-4.34, 3.58, 14.38], [-7.84, 3.58, 14.42], [-5.97, 5.37, 15.12], [-0.39, 1.05, 15.28], [-5.81, 7.8, 15.33], [-8.07, 8.69, 15.34], [-7.6, 2.63, 15.69], [-8.17, 6.22, 15.74], [-3.64, 5.59, 15.99], [-6.34, 3.2, 16.56], [-1.8, 2.58, 16.8], [-2.37, 6.17, 16.86], [-1.9, 0.1, 17.21], [-4.17, 0.99, 17.22], [-9.58, 7.74, 17.27], [-4.0, 3.42, 17.43], [-2.13, 5.21, 18.13], [-5.64, 5.21, 18.17], [-7.51, 3.42, 18.87], [-6.07, 7.74, 19.03], [-0.66, 0.99, 19.08], [-5.41, 0.1, 19.09], [-5.88, 6.17, 19.44], [-5.31, 2.58, 19.49], [-2.83, 3.2, 19.74], [-7.16, 5.6, 20.3], [-4.68, 6.2, 20.57], [-4.09, 2.59, 20.59], [-4.52, 8.71, 20.95], [-9.42, 7.85, 20.96], [-3.88, 1.02, 20.98], [-2.46, 5.39, 21.13], [-4.38, 3.46, 21.91], [-7.9, 3.66, 22.17], [-6.03, 5.41, 22.53], [-14.35, 1.06, 22.78], [-5.78, 7.77, 22.85], [-8.12, 8.73, 22.82], [-7.58, 2.74, 23.44], [-8.31, 6.33, 23.02], [-3.72, 5.56, 23.38], [-6.3, 3.41, 24.25], [-1.64, 2.41, 24.43], [-2.53, 6.15, 24.34], [-1.92, 0.03, 24.66], [-4.02, 0.97, 24.47], [-9.52, 7.73, 24.9], [-3.81, 3.23, 24.47], [-2.53, 5.11, 25.58], [-14.3, 3.74, 7.03], [-13.11, 5.48, 8.08], [-7.19, 1.08, 7.82], [-13.0, 7.81, 7.82], [-15.13, 8.63, 7.87], [-14.4, 2.65, 8.18], [-15.27, 6.3, 8.26], [-10.76, 5.42, 8.61], [-13.22, 3.13, 9.24], [-8.73, 2.62, 9.18], [-9.47, 6.11, 9.33], [-8.86, 0.14, 9.51], [-11.23, 0.94, 9.63], [-2.66, 7.7, 9.74], [-10.93, 3.39, 10.02], [-9.12, 5.21, 10.63], [-12.69, 5.25, 10.67], [-14.5, 3.4, 11.39], [-13.08, 7.77, 11.52], [-7.68, 1.0, 11.55], [-12.45, 0.08, 11.57], [-12.9, 6.2, 11.95], [-12.31, 2.57, 12.0], [-9.83, 3.19, 12.26], [-14.15, 5.59, 12.8], [-11.68, 6.22, 13.05], [-11.11, 2.63, 13.11], [-11.58, 8.69, 13.46], [-16.33, 7.8, 13.47], [-10.91, 1.05, 13.52], [-9.48, 5.37, 13.68], [-11.35, 3.58, 14.38], [-14.85, 3.58, 14.42], [-12.98, 5.37, 15.12], [-7.41, 1.05, 15.28], [-12.82, 7.8, 15.33], [-15.08, 8.69, 15.34], [-14.61, 2.63, 15.69], [-15.18, 6.22, 15.74], [-10.65, 5.59, 15.99], [-13.35, 3.2, 16.56], [-8.82, 2.58, 16.8], [-9.38, 6.17, 16.86], [-8.91, 0.1, 17.21], [-11.18, 0.99, 17.22], [-16.59, 7.74, 17.27], [-11.01, 3.42, 17.43], [-9.14, 5.21, 18.13], [-12.65, 5.21, 18.17], [-14.52, 3.42, 18.87], [-13.09, 7.74, 19.03], [-7.67, 0.99, 19.08], [-12.42, 0.1, 19.09], [-12.89, 6.17, 19.44], [-12.32, 2.58, 19.49], [-9.84, 3.2, 19.74], [-14.14, 5.58, 20.32], [-11.7, 6.25, 20.58], [-11.11, 2.64, 20.61], [-11.61, 8.76, 20.96], [-16.3, 7.77, 21.03], [-10.94, 1.09, 21.1], [-9.5, 5.42, 21.05], [-11.3, 3.68, 21.84], [-14.94, 3.59, 22.05], [-13.02, 5.36, 22.56], [-7.42, 1.17, 23.0], [-12.74, 7.76, 22.95], [-15.12, 8.64, 23.0], [-14.53, 2.62, 23.28], [-15.22, 6.15, 23.35], [-10.6, 5.46, 23.95], [-13.18, 3.26, 23.92], [-8.68, 2.67, 24.67], [-9.23, 6.2, 24.37], [-8.88, 0.09, 24.74], [-10.99, 1.02, 24.73], [-2.76, 7.71, 24.65], [-11.08, 3.26, 24.88], [-8.26, 5.58, 25.51], [-4.17, 1.93, 37.35], [-1.34, 0.47, 37.77], [-1.35, 0.47, 34.42], [-4.18, 1.94, 34.27], [-4.17, 1.97, 31.07], [-1.37, 0.46, 31.32], [-1.25, 0.63, 28.3], [-4.27, 2.0, 27.66], [-5.65, 6.33, 37.35], [-2.82, 4.86, 37.77], [-2.83, 4.87, 34.42], [-5.66, 6.33, 34.27], [-5.64, 6.34, 31.09], [-2.81, 4.88, 31.14], [-2.64, 4.87, 27.9], [-5.55, 6.44, 27.56], [-9.83, 4.87, 37.35], [-7.0, 3.4, 37.77], [-7.01, 3.4, 34.42], [-9.84, 4.87, 34.27], [-9.85, 4.89, 31.16], [-7.01, 3.42, 31.01], [-7.29, 3.68, 26.58], [-10.01, 4.69, 27.94], [-8.35, 0.47, 37.35], [-8.48, 7.8, 37.77], [-8.49, 7.8, 34.42], [-8.36, 0.47, 34.27], [-8.36, 0.43, 31.13], [-8.46, 7.8, 30.87], [-8.6, 7.52, 27.22], [-8.19, 0.59, 27.86], [-14.02, 3.4, 37.35], [-11.18, 1.93, 37.77], [-11.19, 1.94, 34.42], [-14.02, 3.4, 34.27], [-13.99, 3.37, 31.03], [-11.15, 1.96, 31.31], [-11.17, 1.69, 28.27], [-13.83, 3.39, 27.66], [-15.5, 7.8, 37.35], [-12.67, 6.33, 37.77], [-12.67, 6.33, 34.42], [-15.5, 7.8, 34.27], [-15.49, 7.84, 31.08], [-12.68, 6.32, 31.28], [-12.71, 6.4, 28.22], [-15.55, 7.78, 27.8]], "relaxed_positions_A": [[-7.29, 3.74, 7.03], [-6.09, 5.48, 8.08], [-14.21, 1.08, 7.82], [-5.99, 7.81, 7.82], [-8.11, 8.63, 7.87], [-7.39, 2.65, 8.18], [-8.26, 6.3, 8.26], [-3.75, 5.42, 8.61], [-6.21, 3.13, 9.24], [-1.72, 2.62, 9.18], [-2.46, 6.11, 9.33], [-1.85, 0.14, 9.51], [-4.22, 0.94, 9.63], [-9.67, 7.7, 9.74], [-3.92, 3.39, 10.02], [-2.1, 5.21, 10.63], [-5.68, 5.25, 10.67], [-7.49, 3.4, 11.39], [-6.06, 7.77, 11.52], [-0.67, 1.0, 11.55], [-5.44, 0.08, 11.57], [-5.89, 6.2, 11.95], [-5.29, 2.57, 12.0], [-2.82, 3.19, 12.26], [-7.14, 5.59, 12.8], [-4.66, 6.22, 13.05], [-4.1, 2.63, 13.11], [-4.57, 8.69, 13.46], [-9.31, 7.8, 13.47], [-3.9, 1.05, 13.52], [-2.47, 5.37, 13.68], [-4.34, 3.58, 14.38], [-7.84, 3.58, 14.42], [-5.97, 5.37, 15.12], [-0.39, 1.05, 15.28], [-5.81, 7.8, 15.33], [-8.07, 8.69, 15.34], [-7.6, 2.63, 15.69], [-8.17, 6.22, 15.74], [-3.64, 5.59, 15.99], [-6.34, 3.2, 16.56], [-1.8, 2.58, 16.8], [-2.37, 6.17, 16.86], [-1.9, 0.1, 17.21], [-4.17, 0.99, 17.22], [-9.58, 7.74, 17.27], [-4.0, 3.42, 17.43], [-2.13, 5.21, 18.13], [-5.64, 5.21, 18.17], [-7.51, 3.42, 18.87], [-6.07, 7.74, 19.03], [-0.66, 0.99, 19.08], [-5.41, 0.1, 19.09], [-5.88, 6.17, 19.44], [-5.31, 2.58, 19.49], [-2.83, 3.2, 19.74], [-7.15, 5.56, 20.29], [-4.67, 6.2, 20.56], [-4.08, 2.59, 20.6], [-4.51, 8.7, 20.99], [-9.4, 7.86, 20.95], [-3.87, 1.01, 20.97], [-2.45, 5.38, 21.16], [-4.37, 3.46, 21.92], [-7.91, 3.67, 22.17], [-6.02, 5.41, 22.54], [-14.3, 1.07, 22.73], [-5.74, 7.79, 22.87], [-8.1, 8.76, 22.86], [-7.58, 2.74, 23.44], [-8.21, 6.37, 23.04], [-3.71, 5.54, 23.36], [-6.31, 3.44, 24.25], [-1.67, 2.44, 24.31], [-2.53, 6.15, 24.33], [-1.91, 0.06, 24.71], [-4.01, 1.0, 24.48], [-9.51, 7.74, 24.86], [-3.83, 3.25, 24.54], [-2.54, 5.12, 25.57], [-14.3, 3.74, 7.03], [-13.11, 5.48, 8.08], [-7.19, 1.08, 7.82], [-13.0, 7.81, 7.82], [-15.13, 8.63, 7.87], [-14.4, 2.65, 8.18], [-15.27, 6.3, 8.26], [-10.76, 5.42, 8.61], [-13.22, 3.13, 9.24], [-8.73, 2.62, 9.18], [-9.47, 6.11, 9.33], [-8.86, 0.14, 9.51], [-11.23, 0.94, 9.63], [-2.66, 7.7, 9.74], [-10.93, 3.39, 10.02], [-9.12, 5.21, 10.63], [-12.69, 5.25, 10.67], [-14.5, 3.4, 11.39], [-13.08, 7.77, 11.52], [-7.68, 1.0, 11.55], [-12.45, 0.08, 11.57], [-12.9, 6.2, 11.95], [-12.31, 2.57, 12.0], [-9.83, 3.19, 12.26], [-14.15, 5.59, 12.8], [-11.68, 6.22, 13.05], [-11.11, 2.63, 13.11], [-11.58, 8.69, 13.46], [-16.33, 7.8, 13.47], [-10.91, 1.05, 13.52], [-9.48, 5.37, 13.68], [-11.35, 3.58, 14.38], [-14.85, 3.58, 14.42], [-12.98, 5.37, 15.12], [-7.41, 1.05, 15.28], [-12.82, 7.8, 15.33], [-15.08, 8.69, 15.34], [-14.61, 2.63, 15.69], [-15.18, 6.22, 15.74], [-10.65, 5.59, 15.99], [-13.35, 3.2, 16.56], [-8.82, 2.58, 16.8], [-9.38, 6.17, 16.86], [-8.91, 0.1, 17.21], [-11.18, 0.99, 17.22], [-16.59, 7.74, 17.27], [-11.01, 3.42, 17.43], [-9.14, 5.21, 18.13], [-12.65, 5.21, 18.17], [-14.52, 3.42, 18.87], [-13.09, 7.74, 19.03], [-7.67, 0.99, 19.08], [-12.42, 0.1, 19.09], [-12.89, 6.17, 19.44], [-12.32, 2.58, 19.49], [-9.84, 3.2, 19.74], [-14.15, 5.58, 20.3], [-11.7, 6.25, 20.57], [-11.11, 2.63, 20.62], [-11.6, 8.75, 21.0], [-16.29, 7.77, 20.98], [-10.94, 1.08, 21.08], [-9.51, 5.4, 21.16], [-11.3, 3.66, 21.84], [-14.89, 3.59, 21.95], [-13.02, 5.37, 22.58], [-7.39, 1.18, 22.97], [-12.77, 7.79, 22.91], [-15.12, 8.67, 23.04], [-14.52, 2.63, 23.21], [-15.23, 6.15, 23.33], [-10.55, 5.48, 23.67], [-13.19, 3.27, 23.89], [-8.67, 2.65, 24.67], [-9.24, 6.21, 24.31], [-8.9, 0.05, 24.76], [-11.0, 1.07, 24.72], [-2.78, 7.71, 24.6], [-11.07, 3.32, 24.86], [-8.46, 5.48, 25.51], [-4.18, 1.96, 37.16], [-1.35, 0.5, 37.57], [-1.36, 0.5, 34.23], [-4.19, 1.97, 34.07], [-4.15, 2.0, 30.92], [-1.39, 0.45, 31.16], [-1.26, 0.73, 28.2], [-4.3, 2.07, 27.68], [-5.66, 6.36, 37.16], [-2.83, 4.89, 37.57], [-2.84, 4.9, 34.23], [-5.67, 6.36, 34.07], [-5.65, 6.36, 30.89], [-2.83, 4.91, 31.04], [-2.61, 4.89, 27.89], [-5.64, 6.51, 27.44], [-9.84, 4.89, 37.16], [-7.01, 3.43, 37.57], [-7.02, 3.43, 34.23], [-9.85, 4.9, 34.07], [-9.86, 4.88, 31.02], [-7.02, 3.43, 30.93], [-7.42, 3.66, 26.53], [-10.1, 4.62, 27.96], [-8.36, 0.5, 37.16], [-8.49, 7.82, 37.57], [-8.5, 7.83, 34.23], [-8.37, 0.5, 34.07], [-8.37, 0.46, 31.0], [-8.48, 7.81, 30.77], [-8.82, 7.36, 27.21], [-8.26, 0.6, 27.86], [-14.02, 3.43, 37.16], [-11.19, 1.96, 37.57], [-11.2, 1.96, 34.23], [-14.03, 3.43, 34.07], [-14.08, 3.33, 30.79], [-11.2, 1.97, 31.15], [-11.24, 1.66, 28.14], [-13.85, 3.43, 27.53], [-15.5, 7.83, 37.16], [-12.67, 6.36, 37.57], [-12.68, 6.36, 34.23], [-15.51, 7.83, 34.07], [-15.54, 7.85, 30.9], [-12.71, 6.32, 31.07], [-12.76, 6.42, 28.02], [-15.6, 7.8, 27.72]], "largest_force_eV_per_A": 0.033}, "notes_on_the_results": {"warnings": ["The joined cell has rearranged, moving an atom of Nd in NdTe by 1.3 Å, and another search could end elsewhere."]}, "run_times": ["structure search with the learned potential PET-MAD and D3 (208 atoms): 779 s on 16 vCPUs (AMD EPYC).", "r²SCAN+rVV10 potentials and edges of a bulk crystal in our DFT code (32 atoms): 19 s on 16 vCPUs (Intel Xeon).", "HSE06 band edges of a bulk crystal in our DFT code (32 atoms): 12 s on 60 vCPUs (AMD EPYC).", "r²SCAN+rVV10 relaxation of a slab in our DFT code, 3 runs (48 to 208 atoms): 70 to 1,237 s each on 16 vCPUs (AMD EPYC).", "r²SCAN+rVV10 single point of a slab in our DFT code (208 atoms): 381 s on 60 vCPUs (AMD EPYC).", "r²SCAN+rVV10 single point of a slab in our DFT code, 2 runs (48 to 160 atoms): 88 to 279 s each on 16 vCPUs (AMD EPYC)."]}